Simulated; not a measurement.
{"material": "Pnma BaCO₃(101) on Cmc2₁ SrBi₂Ta₂O₉(100)", "family": "junctions of semiconductors and insulators", "design": {"substrate": "SrBi2Ta2O9", "film": "BaCO3", "fit": 1}, "method": "One abrupt interface between two stoichiometric slabs in vacuum, at 0 K, with the film strained to the substrate. Indices are on the axes of each space group's standard setting. Each crystal was relaxed beforehand in r²SCAN+rVV10 in VASP. The learned potential PET-MAD ranked its faces and endings, and with D3 chose the arrangement, and but for magnetic metals and some other magnets set the film's thinning and inner displacements and each slab's far face, which DFT holds as they are. r²SCAN+rVV10 in our DFT code (PAW, 480 eV, dipole correction) relaxed up to 6 Å on each side of the interface, and the same atoms of each slab alone, for up to three pairs of endings. The values are those of the pair with the highest work of separation less the cost of its two cuts, which is the potential's less what the bare slabs gain in DFT. That pair's bare substrate is then looked up in a table, made once beforehand, of the slabs that this library's calculations relaxed for the same cut of that face. The lowest in the same cell and on the same k-mesh is taken, unless one on another mesh, or in a smaller cell that tiles this one, is clearly lower. Any with more paired anions is passed over. The table's slab is run as it stands, in this cell and on this k-mesh, and here it's 0.24 J/m² lower than the search's own. So the work of separation, the substrate's bare levels and the dipole are that slab's. The bare film is the search's own, and may not be its lowest. The field that carries the joined cell's band edges to the interface is still fitted with the search's own slab. Band edges are those of the unstrained bulk crystals in HSE06, plus any spin–orbit shift, lined up by the atoms' potentials in each slab's middle, and followed to the interface along any field there. The spin–orbit shifts of SrBi₂Ta₂O₉ are HSE06's own, on that build. They're how far the whole zone's edges move, against the mean potential, when the coupling is turned on. The spin–orbit shifts of BaCO₃ are from r²SCAN in VASP.", "check_against_measurements": {"summary": "The valence offsets were compared with published measurements on 103 pairs, whatever face was measured, and the conduction offsets on 40, many of them derived from measured gaps. They were 0.91 and 0.93 eV off (root mean square). Half of the valence offsets were within 0.38 eV, but 19 missed by over 1 eV, and the worst by 3.9 eV. Sorted afterwards, those with a face that is said to be made neutral by a partly filled plane, or with a warning of a field, did no better than predicting no change, and those with a gap of over 6 eV were about 1.2 eV off. The work and the dipole are unchecked. About a fifth of the library was added after this comparison: most of its magnets, ordered alloys and semimetals, every crystal of over 24 atoms, and those with Pr, Nd or a noble gas.", "properties": {"valence offset": {"bar": "missed, with a mean error in a change of 0.92 eV, against a bar of 0.35 and 1.76 for predicting no change", "least_change_taken_as_resolved": "0.95 eV"}, "conduction offset": {"bar": "missed, with a mean error in a change of 0.70 eV, against a bar of 0.35 and 1.42 for predicting no change", "least_change_taken_as_resolved": "0.95 eV"}}}, "known_limit": "Our DFT code often warns that a k-mesh, which is shifted off Γ, lacks the crystal's symmetry. For 107 bulk crystals with that warning, the HSE06 gaps were within 0.1 eV of VASP's. Its effect on the slabs is untested.", "warnings": ["Only those faces of SrBi₂Ta₂O₉ that have small cells were tried, so it may have one of lower energy.", "Nothing tests how far the two crystals would react in time, or whether this interface could be grown. Other faces, endings or oxygen contents can give very different values."], "caution": "Some of these results are doubtful; see the notes after them.", "substrate": {"formula": "SrBi2Ta2O9", "space_group": "Cmc2_1", "lattice_lengths_A": [24.755, 5.533, 5.518], "face": "(100)", "cells_in_the_ending": 1, "outer_planes_before_relaxing": "O₂, Bi₂ at 1.3 Å, O₂ at 2.3 Å (the cut goes through a plane of O₄, and leaves it partly filled, with O₂)", "on_the_relaxed_bare_face": "each element's outermost atom lies at a depth of 0.0 Å for Bi, 0.6 Å for O, 4.9 Å for Ta and 7.1 Å for Sr", "hse06_gap_eV": 3.74, "r2scan_rvv10_gap_without_spin_orbit_coupling_eV": 2.9, "spin_orbit_coupling_included": true, "bare_ionisation_energy_eV": 5.98, "bare_electron_affinity_eV": 2.24}, "film": {"formula": "BaCO3", "space_group": "Pnma", "lattice_lengths_A": [6.271, 5.323, 8.919], "face": "(101)", "cells_in_the_ending": 1, "outer_planes_before_relaxing": "O₂, BaC at 0.3 Å, O₃ at 0.9 Å, BaC at 1.2 Å", "on_the_relaxed_bare_face": "each element's outermost atom lies at a depth of 0.0 Å for O, 0.3 Å for C and 0.3 Å for Ba", "note": "The lattice lengths are the unstrained crystal's, and the bare levels the strained film's.", "hse06_gap_eV": 6.26, "r2scan_rvv10_gap_without_spin_orbit_coupling_eV": 4.91, "spin_orbit_coupling_included": true, "bare_ionisation_energy_eV": 6.36, "bare_electron_affinity_eV": 0.09}, "fit": "1 cell of BaCO₃(101) on 2 of SrBi₂Ta₂O₉(100), with [010] along [001], in 61.1 Å² and 192 atoms; the film is strained by +3.7% and +1.5% in the plane and −0.8% along its normal", "values": {"valence_offset_eV": 0.38, "conduction_offset_eV": 2.9, "work_of_separation_J_per_m2": 0.6, "shortest_distance_across_A": 2.44, "interface_dipole_eV": 0.75, "alignment": "staggered (type II), with the lower conduction edge in SrBi₂Ta₂O₉ and the higher valence edge in BaCO₃"}, "standard_errors": {}, "definitions": {"valence_offset_eV": "The film's valence edge less the substrate's.", "conduction_offset_eV": "The film's conduction edge less the substrate's.", "work_of_separation_J_per_m2": "The energy to part the interface into two relaxed slabs, with the film still strained.", "shortest_distance_across_A": "The shortest distance between an atom of the substrate and one of the film.", "interface_dipole_eV": "How far joining raises the film's levels against the substrate's, from where a common vacuum level puts them."}, "search": ["the learned potential PET-MAD, with D3's dispersion, relaxed 32 placings, and has a work of separation of 0.83 J/m² for this one, against its own bare slabs", "SrBi₂Ta₂O₉ ends, before relaxing and in one cell of its face, in O₂, Bi₂ at 1.3 Å, O₂ at 2.3 Å (the cut goes through a plane of O₄, and leaves it partly filled, with O₂)", "BaCO₃ ends, before relaxing and in one cell of its face, in O₂, BaC at 0.3 Å, O₃ at 0.9 Å, BaC at 1.2 Å"], "other_endings": [], "bonding": "shortest distance across 2.44 Å (O–Bi, the film's atom first); contacts within 1.17 times their covalent radii and 0.7 Å of both atoms' shortest: O–Bi 1.6 per nm² at 2.44 Å, Ba–O 6.6 per nm² at 2.61–2.81 Å", "structure": {"cell_A": [[5.518, 0.0, 0.0], [0.0, 11.066, 0.0], [0.0, 0.0, 60.48]], "symbols": "O O Bi Bi O O Ta Ta O O O O Sr Sr O O O O O O Ta Ta O O Bi Bi O O O O Bi Bi O O Ta Ta O O O O Sr Sr O O O O Ta Ta O O O O Bi Bi O O O O Bi Bi O O Ta Ta O O O O Sr Sr O O O O O O Ta Ta O O Bi Bi O O O O Bi Bi O O Ta Ta O O O O Sr Sr O O O O Ta Ta O O O O Bi Bi O O O O Ba C O O O Ba C O O C Ba O O O C Ba O O O O Ba C O O O Ba C O O C Ba O O O C Ba O O O O Ba C O O O Ba C O O C Ba O O O C Ba O O O O Ba C O O O Ba C O O C Ba O O O C Ba O O", "substrate_atoms": 112, "positions_from_the_learned_potential_A": [[1.39, 0.34, 7.5], [4.15, 5.21, 7.5], [5.3, 0.95, 8.61], [2.54, 4.6, 8.6], [2.87, 0.78, 9.91], [0.11, 4.76, 9.91], [2.83, 1.35, 11.71], [0.07, 4.18, 11.71], [4.29, 2.71, 11.65], [1.53, 2.82, 11.66], [1.44, 0.04, 12.17], [4.2, 5.49, 12.17], [2.79, 4.14, 13.79], [0.03, 1.39, 13.79], [0.13, 3.92, 13.79], [2.89, 1.61, 13.79], [4.17, 5.45, 15.5], [1.41, 0.08, 15.5], [1.6, 2.88, 15.89], [4.36, 2.65, 15.89], [0.07, 4.16, 15.89], [2.83, 1.37, 15.89], [0.15, 4.5, 17.74], [2.91, 1.03, 17.74], [2.55, 4.32, 18.73], [5.3, 1.22, 18.73], [1.3, 2.82, 19.95], [4.06, 2.71, 19.95], [4.06, 5.48, 20.01], [1.3, 0.05, 20.01], [5.3, 3.98, 21.22], [2.55, 1.55, 21.22], [2.91, 3.8, 22.22], [0.15, 1.73, 22.22], [2.83, 4.14, 24.07], [0.07, 1.39, 24.07], [4.36, 5.42, 24.07], [1.6, 0.12, 24.07], [1.41, 2.85, 24.45], [4.17, 2.68, 24.45], [2.79, 1.37, 26.17], [0.03, 4.16, 26.17], [0.13, 1.16, 26.17], [2.89, 4.38, 26.17], [4.19, 2.72, 27.83], [1.45, 2.81, 27.84], [0.09, 1.41, 28.29], [2.85, 4.12, 28.28], [1.54, 0.04, 28.29], [4.3, 5.49, 28.29], [0.07, 1.85, 30.08], [2.88, 3.64, 30.12], [2.95, 1.66, 31.05], [0.16, 3.56, 31.84], [4.24, 2.23, 32.55], [1.58, 2.21, 32.5], [1.39, 5.88, 7.5], [4.15, 10.75, 7.5], [5.3, 6.48, 8.61], [2.54, 10.13, 8.6], [2.87, 6.31, 9.91], [0.11, 10.29, 9.91], [2.83, 6.89, 11.71], [0.07, 9.71, 11.71], [4.29, 8.24, 11.65], [1.53, 8.35, 11.66], [1.44, 5.57, 12.17], [4.2, 11.02, 12.17], [2.79, 9.67, 13.79], [0.03, 6.92, 13.79], [0.13, 9.46, 13.79], [2.89, 7.14, 13.79], [4.17, 10.98, 15.5], [1.41, 5.62, 15.5], [1.6, 8.42, 15.89], [4.36, 8.18, 15.89], [0.07, 9.69, 15.89], [2.83, 6.91, 15.89], [0.15, 10.03, 17.74], [2.91, 6.57, 17.74], [2.55, 9.85, 18.73], [5.3, 6.75, 18.73], [1.3, 8.35, 19.95], [4.06, 8.25, 19.95], [4.06, 11.01, 20.01], [1.3, 5.59, 20.01], [5.3, 9.52, 21.22], [2.55, 7.08, 21.22], [2.91, 9.33, 22.22], [0.15, 7.27, 22.22], [2.83, 9.67, 24.07], [0.07, 6.93, 24.07], [4.36, 10.95, 24.07], [1.6, 5.65, 24.07], [1.41, 8.38, 24.45], [4.17, 8.22, 24.45], [2.79, 6.91, 26.17], [0.03, 9.69, 26.17], [0.13, 6.69, 26.17], [2.89, 9.91, 26.17], [4.17, 8.24, 27.79], [1.45, 8.34, 27.77], [0.1, 6.95, 28.2], [2.85, 9.67, 28.23], [1.55, 5.6, 28.32], [4.29, 11.0, 28.29], [0.04, 7.57, 29.99], [2.8, 9.11, 30.07], [3.1, 7.1, 30.78], [0.34, 8.9, 31.71], [4.23, 7.84, 32.35], [1.57, 7.35, 32.2], [3.9, 8.64, 52.98], [1.65, 8.63, 52.98], [0.02, 6.34, 52.67], [2.78, 8.08, 52.71], [4.42, 3.89, 52.23], [1.13, 3.89, 52.23], [2.78, 6.9, 52.16], [0.02, 10.53, 51.93], [0.02, 3.29, 52.0], [0.02, 2.09, 51.49], [2.78, 0.07, 51.12], [2.78, 10.13, 50.33], [2.77, 2.75, 50.43], [0.02, 6.35, 50.1], [3.89, 9.6, 49.94], [1.66, 9.6, 49.94], [0.02, 5.23, 49.44], [2.78, 6.99, 49.41], [4.42, 4.7, 49.09], [1.14, 4.7, 49.09], [3.91, 1.37, 48.17], [1.65, 1.37, 48.17], [0.02, 10.14, 47.8], [2.78, 0.9, 47.74], [4.41, 7.5, 47.28], [1.14, 7.5, 47.28], [2.77, 10.99, 46.9], [0.02, 3.35, 46.93], [0.01, 7.03, 46.85], [0.01, 6.11, 45.95], [2.78, 3.72, 46.16], [2.78, 2.81, 45.26], [2.78, 6.47, 45.18], [0.01, 9.91, 45.2], [3.9, 2.33, 44.83], [1.65, 2.33, 44.82], [0.02, 8.93, 44.37], [2.78, 10.75, 44.31], [4.41, 8.46, 43.94], [1.15, 8.46, 43.94], [3.91, 5.03, 43.08], [1.65, 5.03, 43.08], [0.02, 2.73, 42.71], [2.78, 4.56, 42.65], [4.41, 0.1, 42.19], [1.14, 0.09, 42.2], [2.77, 3.59, 41.81], [0.02, 7.01, 41.84], [0.01, 10.69, 41.76], [0.01, 9.77, 40.86], [2.78, 7.39, 41.07], [2.78, 6.47, 40.17], [2.78, 10.13, 40.09], [0.01, 2.51, 40.11], [3.9, 5.99, 39.74], [1.65, 5.99, 39.73], [0.02, 1.53, 39.28], [2.78, 3.35, 39.22], [4.42, 1.05, 38.85], [1.14, 1.04, 38.87], [3.91, 8.77, 38.0], [1.67, 8.81, 37.9], [0.03, 6.43, 37.67], [2.79, 8.23, 37.65], [4.41, 3.89, 37.01], [1.13, 3.85, 37.03], [2.79, 7.07, 37.08], [5.51, 10.73, 36.61], [0.01, 3.35, 36.64], [5.51, 2.34, 35.84], [2.63, 0.22, 35.64], [2.68, 10.15, 35.01], [2.79, 2.76, 34.91], [0.05, 6.29, 34.99], [3.8, 9.54, 34.89], [1.59, 9.62, 34.57], [0.01, 5.33, 34.16], [2.81, 7.08, 34.48], [4.41, 4.91, 33.66], [1.1, 4.73, 33.77]], "relaxed_positions_A": [[1.39, 0.34, 7.5], [4.15, 5.21, 7.5], [5.3, 0.95, 8.61], [2.54, 4.6, 8.6], [2.87, 0.78, 9.91], [0.11, 4.76, 9.91], [2.83, 1.35, 11.71], [0.07, 4.18, 11.71], [4.29, 2.71, 11.65], [1.53, 2.82, 11.66], [1.44, 0.04, 12.17], [4.2, 5.49, 12.17], [2.79, 4.14, 13.79], [0.03, 1.39, 13.79], [0.13, 3.92, 13.79], [2.89, 1.61, 13.79], [4.17, 5.45, 15.5], [1.41, 0.08, 15.5], [1.6, 2.88, 15.89], [4.36, 2.65, 15.89], [0.07, 4.16, 15.89], [2.83, 1.37, 15.89], [0.15, 4.5, 17.74], [2.91, 1.03, 17.74], [2.55, 4.32, 18.73], [5.3, 1.22, 18.73], [1.3, 2.82, 19.95], [4.06, 2.71, 19.95], [4.06, 5.48, 20.01], [1.3, 0.05, 20.01], [5.3, 3.98, 21.22], [2.55, 1.55, 21.22], [2.91, 3.8, 22.22], [0.15, 1.73, 22.22], [2.83, 4.14, 24.07], [0.07, 1.39, 24.07], [4.36, 5.42, 24.07], [1.6, 0.12, 24.07], [1.41, 2.85, 24.45], [4.17, 2.68, 24.45], [2.79, 1.37, 26.17], [0.03, 4.16, 26.17], [0.13, 1.16, 26.17], [2.89, 4.38, 26.17], [4.19, 2.72, 27.83], [1.45, 2.82, 27.84], [0.09, 1.41, 28.3], [2.85, 4.11, 28.28], [1.54, 0.05, 28.3], [4.3, 5.49, 28.3], [0.07, 1.86, 30.08], [2.88, 3.61, 30.12], [2.92, 1.65, 31.08], [0.14, 3.57, 31.85], [4.22, 2.26, 32.57], [1.56, 2.23, 32.52], [1.39, 5.88, 7.5], [4.15, 10.75, 7.5], [5.3, 6.48, 8.61], [2.54, 10.13, 8.6], [2.87, 6.31, 9.91], [0.11, 10.29, 9.91], [2.83, 6.89, 11.71], [0.07, 9.71, 11.71], [4.29, 8.24, 11.65], [1.53, 8.35, 11.66], [1.44, 5.57, 12.17], [4.2, 11.02, 12.17], [2.79, 9.67, 13.79], [0.03, 6.92, 13.79], [0.13, 9.46, 13.79], [2.89, 7.14, 13.79], [4.17, 10.98, 15.5], [1.41, 5.62, 15.5], [1.6, 8.42, 15.89], [4.36, 8.18, 15.89], [0.07, 9.69, 15.89], [2.83, 6.91, 15.89], [0.15, 10.03, 17.74], [2.91, 6.57, 17.74], [2.55, 9.85, 18.73], [5.3, 6.75, 18.73], [1.3, 8.35, 19.95], [4.06, 8.25, 19.95], [4.06, 11.01, 20.01], [1.3, 5.59, 20.01], [5.3, 9.52, 21.22], [2.55, 7.08, 21.22], [2.91, 9.33, 22.22], [0.15, 7.27, 22.22], [2.83, 9.67, 24.07], [0.07, 6.93, 24.07], [4.36, 10.95, 24.07], [1.6, 5.65, 24.07], [1.41, 8.38, 24.45], [4.17, 8.22, 24.45], [2.79, 6.91, 26.17], [0.03, 9.69, 26.17], [0.13, 6.69, 26.17], [2.89, 9.91, 26.17], [4.18, 8.24, 27.78], [1.45, 8.34, 27.77], [0.1, 6.95, 28.21], [2.85, 9.67, 28.24], [1.56, 5.6, 28.31], [4.29, 11.01, 28.29], [0.03, 7.57, 29.99], [2.8, 9.08, 30.07], [3.15, 7.07, 30.78], [0.38, 8.88, 31.74], [4.25, 7.83, 32.37], [1.59, 7.31, 32.19], [3.9, 8.66, 52.95], [1.64, 8.66, 52.96], [0.01, 6.36, 52.65], [2.77, 8.1, 52.69], [4.42, 3.91, 52.21], [1.12, 3.92, 52.21], [2.77, 6.92, 52.14], [0.01, 10.55, 51.91], [0.01, 3.32, 51.98], [0.01, 2.11, 51.47], [2.77, 0.09, 51.1], [2.77, 10.15, 50.31], [2.77, 2.77, 50.41], [0.01, 6.37, 50.07], [3.89, 9.62, 49.92], [1.65, 9.62, 49.92], [0.01, 5.26, 49.41], [2.77, 7.02, 49.38], [4.41, 4.72, 49.07], [1.13, 4.72, 49.07], [3.9, 1.39, 48.15], [1.64, 1.39, 48.15], [0.01, 10.16, 47.78], [2.77, 0.92, 47.72], [4.4, 7.53, 47.26], [1.14, 7.52, 47.26], [2.77, 11.01, 46.88], [0.01, 3.37, 46.91], [0.01, 7.05, 46.83], [0.01, 6.13, 45.93], [2.77, 3.75, 46.14], [2.77, 2.83, 45.24], [2.77, 6.49, 45.16], [0.01, 9.93, 45.18], [3.9, 2.35, 44.8], [1.64, 2.35, 44.8], [0.01, 8.96, 44.35], [2.77, 10.78, 44.28], [4.4, 8.48, 43.92], [1.14, 8.48, 43.92], [3.9, 5.05, 43.06], [1.64, 5.05, 43.06], [0.01, 2.76, 42.69], [2.77, 4.58, 42.63], [4.4, 0.12, 42.17], [1.14, 0.12, 42.17], [2.77, 3.61, 41.79], [0.01, 7.03, 41.82], [0.01, 10.71, 41.74], [0.01, 9.79, 40.84], [2.77, 7.41, 41.05], [2.77, 6.49, 40.15], [2.77, 10.15, 40.07], [0.01, 2.53, 40.09], [3.9, 6.01, 39.71], [1.64, 6.01, 39.71], [0.01, 1.55, 39.26], [2.77, 3.37, 39.19], [4.41, 1.07, 38.83], [1.13, 1.06, 38.84], [3.91, 8.81, 37.95], [1.67, 8.85, 37.85], [0.02, 6.46, 37.66], [2.79, 8.26, 37.61], [4.41, 3.92, 37.0], [1.13, 3.88, 37.01], [2.79, 7.09, 37.07], [5.5, 10.76, 36.58], [0.0, 3.37, 36.62], [5.51, 2.36, 35.83], [2.61, 0.22, 35.59], [2.67, 10.16, 34.95], [2.78, 2.78, 34.92], [0.05, 6.31, 34.97], [3.79, 9.56, 34.83], [1.58, 9.62, 34.49], [0.0, 5.33, 34.16], [2.82, 7.08, 34.48], [4.4, 4.91, 33.66], [1.09, 4.73, 33.77]], "largest_force_eV_per_A": 0.069}, "notes_on_the_results": {"warnings": ["SrBi₂Ta₂O₉'s bare levels, and so the dipole, are those of its partly filled plane, and may be far from a real surface's. So may the line-up, where the crystals hardly bond.", "In the slab of BaCO₃, the elements' potentials have shifted from the bulk's by amounts that differ by 0.45 eV, and their mean places its edges.", "Alone, the slab of SrBi₂Ta₂O₉ has rearranged, moving an atom of Bi by 2.8 Å. Its bare levels are that slab's, and the work is measured against it.", "The method joins the film to the table's slab again only where under 0.5 J/m² of work is left, so this joined cell is the search's own, and may not be the lowest. A lower one would have a higher work, and could have another line-up and dipole.", "The comparison with measurements had each search's own bare slabs and joined cell, so it doesn't test a work that is found this way.", "The comparison with measurements had no search of the whole zone, and took every spin–orbit shift from r²SCAN, so it doesn't test how the edges of SrBi₂Ta₂O₉ are found here."]}, "run_times": ["structure search with the learned potential PET-MAD and D3 (192 atoms): 894 s on 16 vCPUs (AMD EPYC).", "r²SCAN+rVV10 potentials and edges of a bulk crystal in our DFT code, 2 runs (20 to 28 atoms): 6 to 16 s each on 16 vCPUs (AMD EPYC).", "HSE06 band edges of a bulk crystal in our DFT code (28 atoms): 33 s on 60 vCPUs (AMD EPYC).", "HSE06 band edges of a bulk crystal in our DFT code (20 atoms): 8 s on 16 vCPUs (AMD EPYC).", "r²SCAN+rVV10 relaxation of a slab in our DFT code, 3 runs (80 to 192 atoms): 59 to 1,042 s each on 16 vCPUs (AMD EPYC, Intel Xeon).", "r²SCAN+rVV10 single point of a slab in our DFT code, 3 runs (80 to 192 atoms): 41 to 239 s each on 16 vCPUs (AMD EPYC, Intel Xeon).", "r²SCAN+rVV10 single point of the table's slab in our DFT code (112 atoms): 133 s on 16 vCPUs (Intel Xeon).", "HSE06 band edges of SrBi₂Ta₂O₉, at listed points and over the zone, in our DFT code (28 atoms): 77 s on 16 vCPUs (AMD EPYC).", "HSE06 band edges of SrBi₂Ta₂O₉ over the zone, without and with spin–orbit coupling, each started from r²SCAN, in our DFT code (28 atoms): 733 s on 16 vCPUs (Intel Xeon).", "HSE06 band edges of BaCO₃, at listed points and over the zone, in our DFT code (20 atoms): 14 s on 16 vCPUs (AMD EPYC)."]}